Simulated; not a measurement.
{"formula": "Ba3Rh2H12", "space_group": "P-3m1", "property": "Bader charges", "method": {"name": "r²SCAN, with Bader's analysis of the density", "program": "our DFT code", "known_error": "In our tests on over 100 crystals, our DFT code's and VASP's mean charges of an element differed by 0.01 e in the median, and by about 0.3 e at most, in perchlorates, where our DFT code's match a calculation with all the electrons."}, "notes": ["Sites are numbered by element in the order of the structure's list, and are given only where an element's atoms differ by 0.05 e or more.", "A Bader charge is not an oxidation state: in a salt it's usually smaller, and in an alloy it also counts how the atoms share the space.", "Our own script averages the atoms' charges, and gives any maximum of the density on a bond between two like atoms of a non-metal or metalloid to those atoms.", "The remaining notes are on the crystal's structure and ground state.", "The gap in r²SCAN is typically 20 to 30% too narrow, by our tests."], "structure": {"cell": {"a": 5.466, "c": 8.887}, "sites": [["Ba", "1a", 0, 0, 0], ["Ba", "2d", "1/3", "2/3", 0.3598], ["Rh", "2d", "1/3", "2/3", 0.7593], ["H", "6i", 0.1872, 0.8128, 0.6528], ["H", "6i", 0.4723, 0.5277, 0.8703]], "relaxed_in": "r²SCAN", "starting_structure": "a guess, made by putting other elements into another crystal's structure, and relaxing or resizing it with learned potentials"}, "values": {"mean_charges_e": {"Ba": 1.52, "Rh": 0.1, "H": -0.4}, "charges_of_unlike_sites_e": {"Ba1": 1.6, "Ba2": 1.48, "H1": -0.42, "H2": -0.37}, "mean_basin_volumes_Å3": {"Ba": 26.9, "Rh": 17.8, "H": 9.5}}, "ground_state": {"method": "r²SCAN", "program": "our DFT code", "energy_above_hull_meV_per_atom": 0, "magnetic_order": "none"}, "run_times": {"this_property": ["Our DFT code, r²SCAN single point with Bader charges (17 atoms, 240 k-points): 15 s on 4 vCPUs (Intel Xeon)."]}}